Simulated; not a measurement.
{"subject": "a clean grain boundary", "material": "TaC (rock salt)", "boundary": "Σ11 (113)[1-10] symmetric tilt boundary", "method": "Plane-wave PAW DFT in our DFT code, at 0 K, without vibrations or spin–orbit coupling. The cell is a periodic bicrystal of 44 atoms, with two equivalent boundaries about 15 Å apart. r²SCAN relaxed its atoms (to 0.01 eV/Å, from a shaken start in place of the program's test for saddles) and its third vector, with the other two held at r²SCAN's bulk lattice. The boundary's energy is the bicrystal's excess over the perfect crystal, on the same k-points in the plane. The work of separation is the energy to part one boundary into two faces in the same repeat, so it has no plastic work and no larger reconstruction. The faces are as the cut leaves them, and may keep part of the boundary. r²SCAN relaxed the faces on a coarser mesh, and their energy is on the bicrystal's. The values in PBEsol and RPBE are single points on r²SCAN's structures, scaled evenly to each method's own bulk volume. The bicrystal's mesh has 210 k-points, a Gaussian smearing of 0.15 eV is extrapolated to none, and the smooth cutoff's middle is 450 eV in r²SCAN, 450 eV in PBEsol and 450 eV in RPBE. The search for lower electronic states was on for these energies.", "search": "Potentials only proposed the structures. 744 trials, many with annealing, varied the grains' slide and the boundary's number of atoms, in repeats of up to 3 coincidence cells, at the crystal's own composition. Most ran on the learned potential NEP89, and the learned potential PET-MAD ranked the best. The first two searches, which were independent, ended on the same energy. r²SCAN relaxed 4 candidates, and this is the lowest that ended soundly, or the simplest within 0.003 J/m² plus 0.7% of it. The cut is the weakest that the potential found among 19 flat and wavy ones, with the two weakest compared in r²SCAN.", "lab_check": "Our energies of conducting compounds' boundaries have no lab check, as we found no usable measurement.", "our_tests": "These are of samples from all our crystals. Of 62 boundaries searched again, about three times as long and from other seeds, 4 fell by 3 to 5% in energy and no other by over 1%. In 30, grains 1.7 times as thick changed the energy by 1.3% on average (at most 6.5%), and the excess volume by 0.03 Å (10% of its mean). Relaxing 13 again, with no symmetry and the program's own tolerances and test for saddles, left 12 within 0.5%, while one grain of the other transformed. On six, VASP's r²SCAN was within 3% of our DFT code's in the work of separation, and in the energy within 4%, or 0.003 J/m² for a twin of 0.02.", "doubts": ["Its work of separation is an upper bound, as a larger repeat or a further search may find a weaker cut."], "geometry": {"relation": "The upper grain is the lower one turned by 180° about the boundary's normal.", "disorientation_deg": 50.5, "lower_grain's_directions": {"x": "[1-10]", "y": "[33-2]"}, "r²SCAN_lattice_constants_A": [4.462, 4.462, 4.462], "in_series": ["symmetric tilt about [1-10], at 50.5° (the tilt angle, which is 0° on (001))", "symmetric tilt about [11-2], at 63.0° (the tilt angle, which is 0° on (1-10))", "the misorientation of the (113) twin, on other planes through [1-10], at 0.0° (the plane's inclination to (113))"]}, "boundary_energy_J_m2": {"r²SCAN": 1.977, "PBEsol": 1.833, "RPBE": 1.752}, "work_of_separation_J_m2": {"r²SCAN": 4.02, "PBEsol": 4.71, "RPBE": 3.47}, "agreement": "The methods agree on the sign of the boundary's energy, and span 11% of r²SCAN's value. The methods agree on the sign of the work of separation, and span 31% of r²SCAN's value.", "r²SCAN_form": {"about": "A bond joins unlike atoms within 2.79 Å, so any between like atoms go uncounted. An atom is disturbed if its nearest shells, of twelve or more atoms, lie, as a root mean square, over a tenth of the shortest bond from their places in either grain. A hole's radius is the distance from its middle to the nearest nucleus. Counts are for one boundary.", "excess_volume_A3_per_A2": 0.1, "repeat_in_coincidence_cells": 1, "repeat's_area_A2": 16.5, "the_boundary's_plane_is": "a mirror", "disturbed_atoms_per_nm2": 42.4, "net_bonds_missing_per_nm2": 12.1, "bonds_cut_in_separation_per_nm2": 18.2, "shortest_distances_A": {"bicrystal": {"C–C": 1.46, "C–Ta": 2.12, "Ta–Ta": 3.04}, "bulk": {"C–C": 3.16, "C–Ta": 2.23, "Ta–Ta": 3.16}}, "roomiest_hole's_radius_A": {"bicrystal": 2.0, "bulk": 1.93}}, "r²SCAN_sites": {"about": "The 4 most disturbed of the boundary's unlike sites, and then the bulk's.", "columns": ["element", "height_over_the_boundary_A", "in_each_repeat", "bonds", "shortest_bond_A", "mean_bond_A", "voronoi_volume_A3", "bader_charge_e"], "rows": [["Ta", 0.0, 1, 6, 2.23, 2.25, 13.0, 1.59], ["C", 0.73, 2, 5, 2.2, 2.26, 10.0, -1.4], ["Ta", 1.55, 2, 5, 2.12, 2.22, 12.5, 1.64], ["C", 2.04, 2, 6, 2.18, 2.22, 10.9, -2.02], ["Ta", "bulk", null, 6, 2.23, 2.23, 11.1, 2.01], ["C", "bulk", null, 6, 2.23, 2.23, 11.1, -2.01]]}, "r²SCAN_other_forms": [{"repeat_in_coincidence_cells": 3, "boundary_energy_J_m2": 2.071, "excess_volume_A3_per_A2": 0.13}, {"repeat_in_coincidence_cells": 2, "boundary_energy_J_m2": 2.114, "excess_volume_A3_per_A2": 0.14}], "r²SCAN_structure": {"about": "The relaxed bicrystal, in Cartesian Å. One boundary lies at z = 14.90, and the other at about 0.", "cell": [[3.155, 0.0, 0.0], [1.578, 5.232, 0.0], [0.0, 0.0, 29.804]], "atoms": ["Ta 1.58 5.20 0.00", "C 1.58 1.41 0.73", "Ta 3.16 2.87 1.55", "C 1.58 4.29 2.04", "Ta 1.58 0.45 2.71", "C 3.16 1.88 3.43", "Ta 1.58 3.32 4.10", "C 3.16 4.76 4.76", "Ta 3.16 0.97 5.41", "C 1.58 2.38 6.11", "Ta 3.16 3.80 6.80", "C 0.00 0.00 7.45", "Ta 1.58 1.43 8.11", "C 3.16 2.85 8.79", "Ta 1.58 4.26 9.49", "C 1.58 0.47 10.14", "Ta 3.16 1.91 10.80", "C 1.58 3.35 11.48", "Ta 3.16 4.78 12.19", "C 3.16 0.94 12.87", "Ta 1.58 2.36 13.35", "C 3.16 3.82 14.17", "Ta 3.16 0.03 14.90", "C 3.16 3.82 15.63", "Ta 1.58 2.36 16.45", "C 3.16 0.94 16.94", "Ta 3.16 4.78 17.61", "C 1.58 3.35 18.33", "Ta 3.16 1.91 19.01", "C 1.58 0.47 19.66", "Ta 1.58 4.26 20.31", "C 3.16 2.85 21.01", "Ta 1.58 1.43 21.70", "C 0.00 0.00 22.35", "Ta 3.16 3.80 23.01", "C 1.58 2.38 23.69", "Ta 3.16 0.97 24.40", "C 3.16 4.76 25.05", "Ta 1.58 3.32 25.70", "C 3.16 1.88 26.38", "Ta 1.58 0.45 27.09", "C 1.58 4.29 27.77", "Ta 3.16 2.87 28.25", "C 1.58 1.41 29.07"]}, "run_times": ["search for the boundary's low forms, on the learned potential NEP89 (in LAMMPS) and the learned potential PET-MAD, 2 runs: 317 to 496 s each on 16 vCPUs (AMD EPYC).", "r²SCAN relaxation of the bulk, in our DFT code (2 atoms): 16 s on 16 vCPUs (AMD EPYC).", "r²SCAN relaxation of one form of the boundary, with single points of it and of the perfect crystal, in our DFT code, 4 runs (36 to 108 atoms): 196 to 744 s each on 16 vCPUs (AMD EPYC).", "r²SCAN single points of the bicrystal and the perfect crystal, in our DFT code, 2 runs (44 to 72 atoms): 413 to 596 s each on 16 vCPUs (AMD EPYC).", "search for the weakest cut, on the learned potential PET-MAD (44 atoms): 40 s on 16 vCPUs (AMD EPYC).", "r²SCAN relaxation and single point of the cleaved cell, in our DFT code, 2 runs (44 atoms): 468 to 560 s each on 16 vCPUs (AMD EPYC).", "PBEsol relaxation of the bulk, in our DFT code (2 atoms): 16 s on 16 vCPUs (AMD EPYC).", "PBEsol single points of the bicrystal and the perfect crystal, in our DFT code (44 atoms): 203 s on 16 vCPUs (AMD EPYC).", "PBEsol single point of the cleaved cell, in our DFT code (44 atoms): 301 s on 16 vCPUs (AMD EPYC).", "RPBE relaxation of the bulk, in our DFT code (2 atoms): 18 s on 16 vCPUs (AMD EPYC).", "RPBE single points of the bicrystal and the perfect crystal, in our DFT code (44 atoms): 254 s on 16 vCPUs (AMD EPYC).", "RPBE single point of the cleaved cell, in our DFT code (44 atoms): 253 s on 16 vCPUs (AMD EPYC).", "r²SCAN single points of the bicrystal and the perfect crystal, in our DFT code (108 atoms): 957 s on 32 vCPUs (AMD EPYC)."]}